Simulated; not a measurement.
{"material": "F-43m CdS(110) on Pca2₁ ZrO₂(110)", "family": "junctions of semiconductors and insulators", "design": {"substrate": "ZrO2 Pca2_1", "film": "CdS F-43m", "fit": 1}, "method": "One abrupt interface between two stoichiometric slabs in vacuum, at 0 K, with the film strained to the substrate. Indices are on the axes of each space group's standard setting. Each crystal was relaxed beforehand in r²SCAN+rVV10 in VASP. The learned potential PET-MAD ranked its faces and endings, and with D3 chose the arrangement, and but for magnetic metals and some other magnets set the film's thinning and inner displacements and each slab's far face, which DFT holds as they are. r²SCAN+rVV10 in our DFT code (PAW, 480 eV, dipole correction) relaxed up to 6 Å on each side of the interface, and the same atoms of each slab alone, for up to three pairs of endings. The values are those of the pair with the highest work of separation less the cost of its two cuts, which is the potential's less what the bare slabs gain in DFT. Band edges are those of the unstrained bulk crystals in HSE06, plus any spin–orbit shift from r²SCAN in VASP, lined up by the atoms' potentials in each slab's middle, and followed to the interface along any field there.", "check_against_measurements": {"summary": "The valence offsets were compared with published measurements on 103 pairs, whatever face was measured, and the conduction offsets on 40, many of them derived from measured gaps. They were 0.91 and 0.93 eV off (root mean square). Half of the valence offsets were within 0.38 eV, but 19 missed by over 1 eV, and the worst by 3.9 eV. Sorted afterwards, those with a face that is said to be made neutral by a partly filled plane, or with a warning of a field, did no better than predicting no change, and those with a gap of over 6 eV were about 1.2 eV off. The work and the dipole are unchecked. About a fifth of the library was added after this comparison: most of its magnets, ordered alloys and semimetals, every crystal of over 24 atoms, and those with Pr, Nd or a noble gas.", "properties": {"valence offset": {"bar": "missed, with a mean error in a change of 0.92 eV, against a bar of 0.35 and 1.76 for predicting no change", "least_change_taken_as_resolved": "0.95 eV"}, "conduction offset": {"bar": "missed, with a mean error in a change of 0.70 eV, against a bar of 0.35 and 1.42 for predicting no change", "least_change_taken_as_resolved": "0.95 eV"}}}, "known_limit": "Our DFT code often warns that a k-mesh, which is shifted off Γ, lacks the crystal's symmetry. For 107 bulk crystals with that warning, the HSE06 gaps were within 0.1 eV of VASP's. Its effect on the slabs is untested.", "warnings": ["Nothing tests how far the two crystals would react in time, or whether this interface could be grown. Other faces, endings or oxygen contents can give very different values."], "substrate": {"formula": "ZrO2", "space_group": "Pca2_1", "lattice_lengths_A": [5.272, 5.064, 5.085], "face": "(110)", "cells_in_the_ending": 1, "outer_planes_before_relaxing": "ZrO₃, Zr at 0.4 Å, O at 0.9 Å, O at 1.3 Å", "on_the_relaxed_bare_face": "each element's outermost atom lies at a depth of 0.0 Å for O and 0.4 Å for Zr", "hse06_gap_eV": 5.5, "r2scan_rvv10_gap_without_spin_orbit_coupling_eV": 4.39, "spin_orbit_coupling_included": true, "bare_ionisation_energy_eV": 6.95, "bare_electron_affinity_eV": 1.45}, "film": {"formula": "CdS", "space_group": "F-43m", "lattice_lengths_A": [5.862, 5.862, 5.862], "face": "(110)", "cells_in_the_ending": 1, "outer_planes_before_relaxing": "CdS, CdS at 2.1 Å", "on_the_relaxed_bare_face": "each element's outermost atom lies at a depth of 0.0 Å for S and 0.6 Å for Cd", "note": "The lattice lengths are the unstrained crystal's, and the bare levels the strained film's.", "hse06_gap_eV": 2.11, "r2scan_rvv10_gap_without_spin_orbit_coupling_eV": 1.5, "spin_orbit_coupling_included": true, "bare_ionisation_energy_eV": 6.7, "bare_electron_affinity_eV": 4.59}, "fit": "3 cells of CdS(110) on 2 of ZrO₂(110), with [1-1-2] along [1-10], in 74.3 Å² and 186 atoms; the film is strained by +1.8% and +0.2% in the plane and −1.1% along its normal", "values": {"valence_offset_eV": 1.27, "conduction_offset_eV": -2.12, "work_of_separation_J_per_m2": 0.89, "shortest_distance_across_A": 2.18, "interface_dipole_eV": 1.02, "alignment": "straddling (type I), with the lower conduction edge in CdS and the higher valence edge in CdS"}, "standard_errors": {}, "definitions": {"valence_offset_eV": "The film's valence edge less the substrate's.", "conduction_offset_eV": "The film's conduction edge less the substrate's.", "work_of_separation_J_per_m2": "The energy to part the interface into two relaxed slabs, with the film still strained.", "shortest_distance_across_A": "The shortest distance between an atom of the substrate and one of the film.", "interface_dipole_eV": "How far joining raises the film's levels against the substrate's, from where a common vacuum level puts them."}, "search": ["the learned potential PET-MAD, with D3's dispersion, relaxed 64 placings of 2 pairs of endings, and has a work of separation of 0.91 J/m² for this one", "ZrO₂ ends, before relaxing and in one cell of its face, in ZrO₃, Zr at 0.4 Å, O at 0.9 Å, O at 1.3 Å", "CdS ends, before relaxing and in one cell of its face, in CdS, CdS at 2.1 Å"], "other_endings": ["in the same DFT with ZrO₂ ending in O, Zr₂O at 0.6 Å, O₂ at 0.9 Å, ZrO₃ at 2.4 Å, which ranks 0.25 J/m² behind: valence offset +1.35 eV, conduction offset −2.04 eV, dipole +0.99 eV and work of separation 0.79 J/m², with a bare ionisation energy of 7.05 eV for ZrO₂ and Cd–O nearest across (its joined cell's furthest atom, of S, moved 0.93 Å)"], "bonding": "shortest distance across 2.18 Å (Cd–O, the film's atom first); contacts within 1.17 times their covalent radii and 0.7 Å of both atoms' shortest: Cd–O 4.0 per nm² at 2.18–2.26 Å, S–Zr 4.0 per nm² at 2.68–2.78 Å", "structure": {"cell_A": [[0.0, 7.31, 0.0], [-10.171, 0.0, 0.0], [0.0, 0.0, 53.76]], "symbols": "O O O Zr Zr O O Zr Zr O O O O O O Zr Zr O O Zr Zr O O O O O O Zr Zr O O Zr Zr O O O O O O Zr Zr O O Zr Zr O O O O O O Zr Zr O O Zr Zr O O O O O O Zr Zr O O Zr Zr O O O O O O Zr Zr O O Zr Zr O O O O O O Zr Zr O O Zr Zr O O O O O O Zr Zr O O Zr Zr O O O O O O Zr Zr O O Zr Zr O O O Cd S Cd S Cd S Cd S Cd S Cd S Cd S Cd S Cd S Cd S Cd S Cd S Cd S Cd S Cd S Cd S Cd S Cd S Cd S Cd S Cd S Cd S Cd S Cd S Cd S Cd S Cd S Cd S Cd S Cd S Cd S Cd S Cd S", "substrate_atoms": 120, "positions_from_the_learned_potential_A": [[-3.87, 3.36, 7.24], [-1.64, 0.46, 7.28], [-1.23, 3.26, 7.45], [-5.05, 4.95, 7.69], [-5.15, 1.58, 7.72], [-4.23, 6.87, 7.78], [-1.77, 5.37, 8.6], [-2.53, 3.38, 9.03], [-2.52, 7.21, 9.04], [-3.81, 1.69, 9.35], [-4.31, 4.56, 9.46], [-1.24, 1.62, 9.47], [-3.82, 6.86, 10.85], [-1.82, 3.97, 10.89], [-1.27, 6.76, 11.01], [-5.06, 1.26, 11.16], [-5.1, 5.09, 11.3], [-4.37, 3.1, 11.76], [-1.83, 1.59, 12.21], [-2.53, 6.93, 12.72], [-2.53, 3.4, 12.85], [-3.81, 5.25, 12.97], [-4.38, 0.7, 13.07], [-1.27, 5.11, 13.1], [-3.81, 3.08, 14.52], [-1.83, 0.18, 14.55], [-1.27, 2.94, 14.65], [-5.08, 4.8, 14.77], [-5.08, 1.26, 14.9], [-4.38, 6.6, 15.41], [-1.83, 5.1, 15.86], [-2.53, 3.13, 16.38], [-2.53, 6.9, 16.5], [-3.81, 1.45, 16.63], [-4.38, 4.2, 16.72], [-1.27, 1.31, 16.75], [-3.81, 6.58, 18.17], [-1.83, 3.69, 18.2], [-1.27, 6.45, 18.3], [-5.08, 0.99, 18.43], [-5.08, 4.77, 18.55], [-4.38, 2.8, 19.06], [-1.85, 1.28, 19.49], [-2.56, 6.62, 20.0], [-2.53, 3.11, 20.09], [-3.81, 4.94, 20.27], [-4.4, 0.38, 20.4], [-1.27, 4.84, 20.41], [-3.8, 2.73, 21.77], [-1.76, 7.12, 21.82], [-1.25, 2.67, 21.82], [-5.06, 4.46, 22.19], [-5.12, 0.91, 22.27], [-4.27, 6.26, 22.71], [-1.7, 4.74, 23.35], [-2.56, 2.73, 23.45], [-2.5, 6.74, 23.68], [-3.77, 1.09, 23.82], [-4.21, 3.8, 23.98], [-1.3, 1.1, 23.99], [-8.96, 3.36, 7.24], [-6.73, 0.46, 7.28], [-6.32, 3.26, 7.45], [-10.13, 4.95, 7.69], [-0.07, 1.58, 7.72], [-9.32, 6.87, 7.78], [-6.86, 5.37, 8.6], [-7.62, 3.38, 9.03], [-7.6, 7.21, 9.04], [-8.89, 1.69, 9.35], [-9.4, 4.56, 9.46], [-6.33, 1.62, 9.47], [-8.91, 6.86, 10.85], [-6.91, 3.97, 10.89], [-6.36, 6.76, 11.01], [-10.14, 1.26, 11.16], [-0.02, 5.09, 11.3], [-9.46, 3.1, 11.76], [-6.92, 1.59, 12.21], [-7.62, 6.93, 12.72], [-7.62, 3.4, 12.85], [-8.9, 5.25, 12.97], [-9.46, 0.7, 13.07], [-6.36, 5.11, 13.1], [-8.9, 3.08, 14.52], [-6.92, 0.18, 14.55], [-6.36, 2.94, 14.65], [-10.16, 4.8, 14.77], [-10.16, 1.26, 14.9], [-9.46, 6.6, 15.41], [-6.92, 5.1, 15.86], [-7.62, 3.13, 16.38], [-7.62, 6.9, 16.5], [-8.9, 1.45, 16.63], [-9.46, 4.2, 16.72], [-6.36, 1.31, 16.75], [-8.9, 6.58, 18.17], [-6.92, 3.69, 18.2], [-6.36, 6.45, 18.3], [-10.16, 0.99, 18.43], [-10.16, 4.77, 18.55], [-9.46, 2.8, 19.06], [-6.89, 1.31, 19.54], [-7.62, 6.63, 20.01], [-7.62, 3.11, 20.15], [-8.9, 4.98, 20.25], [-9.41, 0.45, 20.37], [-6.35, 4.79, 20.45], [-8.88, 2.92, 21.83], [-6.9, 7.12, 21.86], [-6.36, 2.63, 22.04], [-0.01, 4.53, 22.11], [-10.15, 1.03, 22.2], [-9.48, 6.34, 22.7], [-6.78, 4.86, 23.39], [-7.64, 2.88, 23.7], [-7.74, 6.67, 23.72], [-8.79, 1.22, 23.66], [-9.29, 4.0, 24.11], [-6.37, 0.81, 24.15], [-0.38, 5.75, 45.88], [-9.52, 0.58, 46.52], [-0.15, 1.75, 44.45], [-2.69, 1.72, 44.3], [-0.15, 5.42, 42.24], [-9.48, 0.51, 42.34], [-0.13, 1.72, 40.26], [-2.67, 1.69, 40.25], [-0.13, 5.38, 38.2], [-9.45, 0.48, 38.2], [-0.13, 1.72, 36.15], [-2.67, 1.69, 36.15], [-0.13, 5.38, 34.1], [-9.45, 0.48, 34.1], [-0.13, 1.72, 32.05], [-2.67, 1.69, 32.05], [-0.15, 5.33, 30.0], [-9.51, 0.43, 29.97], [-0.05, 1.35, 27.62], [-2.66, 1.98, 27.67], [-0.03, 4.85, 25.89], [-8.84, 6.98, 26.25], [-7.16, 0.88, 45.88], [-6.13, 3.02, 46.52], [-6.93, 4.19, 44.45], [-9.47, 4.15, 44.3], [-6.93, 0.54, 42.24], [-6.09, 2.95, 42.34], [-6.91, 4.16, 40.26], [-9.45, 4.13, 40.25], [-6.91, 0.5, 38.2], [-6.06, 2.91, 38.2], [-6.91, 4.16, 36.15], [-9.45, 4.13, 36.15], [-6.91, 0.5, 34.1], [-6.06, 2.91, 34.1], [-6.91, 4.16, 32.05], [-9.45, 4.13, 32.05], [-6.98, 0.6, 30.09], [-6.01, 2.95, 30.02], [-7.18, 4.42, 28.27], [-9.6, 3.8, 28.11], [-6.47, 0.75, 26.42], [-6.54, 3.2, 26.17], [-3.77, 3.31, 45.88], [-2.74, 5.46, 46.52], [-3.54, 6.63, 44.45], [-6.08, 6.59, 44.3], [-3.54, 2.98, 42.24], [-2.7, 5.38, 42.34], [-3.52, 6.6, 40.26], [-6.06, 6.57, 40.25], [-3.52, 2.94, 38.2], [-2.67, 5.35, 38.2], [-3.52, 6.6, 36.15], [-6.06, 6.57, 36.15], [-3.52, 2.94, 34.1], [-2.67, 5.35, 34.1], [-3.52, 6.6, 32.05], [-6.06, 6.57, 32.05], [-3.43, 2.93, 29.93], [-2.66, 5.36, 30.06], [-3.29, 6.91, 28.17], [-5.81, 6.57, 28.24], [-4.11, 3.72, 26.2], [-2.46, 5.65, 26.14]], "relaxed_positions_A": [[-3.87, 3.36, 7.24], [-1.64, 0.46, 7.28], [-1.23, 3.26, 7.45], [-5.05, 4.95, 7.69], [-5.15, 1.58, 7.72], [-4.23, 6.87, 7.78], [-1.77, 5.37, 8.6], [-2.53, 3.38, 9.03], [-2.52, 7.21, 9.04], [-3.81, 1.69, 9.35], [-4.31, 4.56, 9.46], [-1.24, 1.62, 9.47], [-3.82, 6.86, 10.85], [-1.82, 3.97, 10.89], [-1.27, 6.76, 11.01], [-5.06, 1.26, 11.16], [-5.1, 5.09, 11.3], [-4.37, 3.1, 11.76], [-1.83, 1.59, 12.21], [-2.53, 6.93, 12.72], [-2.53, 3.4, 12.85], [-3.81, 5.25, 12.97], [-4.38, 0.7, 13.07], [-1.27, 5.11, 13.1], [-3.81, 3.08, 14.52], [-1.83, 0.18, 14.55], [-1.27, 2.94, 14.65], [-5.08, 4.8, 14.77], [-5.08, 1.26, 14.9], [-4.38, 6.6, 15.41], [-1.83, 5.1, 15.86], [-2.53, 3.13, 16.38], [-2.53, 6.9, 16.5], [-3.81, 1.45, 16.63], [-4.38, 4.2, 16.72], [-1.27, 1.31, 16.75], [-3.81, 6.58, 18.17], [-1.83, 3.69, 18.2], [-1.27, 6.45, 18.3], [-5.08, 0.99, 18.43], [-5.08, 4.77, 18.55], [-4.38, 2.8, 19.06], [-1.85, 1.28, 19.5], [-2.56, 6.62, 20.01], [-2.53, 3.11, 20.09], [-3.81, 4.94, 20.27], [-4.39, 0.38, 20.4], [-1.27, 4.83, 20.41], [-3.81, 2.74, 21.77], [-1.75, 7.11, 21.82], [-1.25, 2.67, 21.82], [-5.07, 4.47, 22.19], [-5.13, 0.91, 22.27], [-4.27, 6.25, 22.71], [-1.7, 4.74, 23.35], [-2.56, 2.74, 23.45], [-2.51, 6.74, 23.69], [-3.77, 1.09, 23.82], [-4.2, 3.8, 23.99], [-1.3, 1.1, 23.99], [-8.96, 3.36, 7.24], [-6.73, 0.46, 7.28], [-6.32, 3.26, 7.45], [-10.13, 4.95, 7.69], [-0.07, 1.58, 7.72], [-9.32, 6.87, 7.78], [-6.86, 5.37, 8.6], [-7.62, 3.38, 9.03], [-7.6, 7.21, 9.04], [-8.89, 1.69, 9.35], [-9.4, 4.56, 9.46], [-6.33, 1.62, 9.47], [-8.91, 6.86, 10.85], [-6.91, 3.97, 10.89], [-6.36, 6.76, 11.01], [-10.14, 1.26, 11.16], [-0.02, 5.09, 11.3], [-9.46, 3.1, 11.76], [-6.92, 1.59, 12.21], [-7.62, 6.93, 12.72], [-7.62, 3.4, 12.85], [-8.9, 5.25, 12.97], [-9.46, 0.7, 13.07], [-6.36, 5.11, 13.1], [-8.9, 3.08, 14.52], [-6.92, 0.18, 14.55], [-6.36, 2.94, 14.65], [-10.16, 4.8, 14.77], [-10.16, 1.26, 14.9], [-9.46, 6.6, 15.41], [-6.92, 5.1, 15.86], [-7.62, 3.13, 16.38], [-7.62, 6.9, 16.5], [-8.9, 1.45, 16.63], [-9.46, 4.2, 16.72], [-6.36, 1.31, 16.75], [-8.9, 6.58, 18.17], [-6.92, 3.69, 18.2], [-6.36, 6.45, 18.3], [-10.16, 0.99, 18.43], [-10.16, 4.77, 18.55], [-9.46, 2.8, 19.06], [-6.89, 1.31, 19.54], [-7.62, 6.63, 20.01], [-7.62, 3.11, 20.16], [-8.9, 4.98, 20.25], [-9.41, 0.45, 20.37], [-6.35, 4.78, 20.45], [-8.89, 2.92, 21.83], [-6.9, 7.11, 21.86], [-6.37, 2.63, 22.05], [-0.01, 4.53, 22.11], [-10.15, 1.03, 22.2], [-9.48, 6.33, 22.7], [-6.78, 4.85, 23.38], [-7.66, 2.88, 23.71], [-7.74, 6.66, 23.73], [-8.79, 1.21, 23.66], [-9.3, 4.0, 24.11], [-6.37, 0.8, 24.16], [-0.38, 5.76, 45.9], [-9.52, 0.59, 46.54], [-0.15, 1.76, 44.47], [-2.69, 1.72, 44.32], [-0.15, 5.42, 42.26], [-9.48, 0.51, 42.35], [-0.13, 1.73, 40.27], [-2.67, 1.7, 40.27], [-0.13, 5.38, 38.22], [-9.45, 0.48, 38.22], [-0.13, 1.73, 36.17], [-2.67, 1.7, 36.17], [-0.13, 5.38, 34.12], [-9.45, 0.48, 34.12], [-0.13, 1.73, 32.07], [-2.67, 1.7, 32.07], [-0.14, 5.34, 30.02], [-9.51, 0.43, 29.98], [-0.05, 1.35, 27.64], [-2.66, 1.98, 27.68], [-0.04, 4.84, 25.9], [-8.85, 6.98, 26.26], [-7.16, 0.88, 45.9], [-6.13, 3.02, 46.54], [-6.93, 4.2, 44.47], [-9.47, 4.16, 44.32], [-6.94, 0.55, 42.26], [-6.09, 2.95, 42.35], [-6.91, 4.16, 40.27], [-9.45, 4.14, 40.27], [-6.91, 0.51, 38.22], [-6.06, 2.92, 38.22], [-6.91, 4.16, 36.17], [-9.45, 4.14, 36.17], [-6.91, 0.51, 34.12], [-6.06, 2.92, 34.12], [-6.91, 4.16, 32.07], [-9.45, 4.14, 32.07], [-6.98, 0.6, 30.1], [-6.01, 2.95, 30.03], [-7.19, 4.41, 28.27], [-9.61, 3.79, 28.13], [-6.46, 0.74, 26.42], [-6.55, 3.19, 26.16], [-3.77, 3.32, 45.9], [-2.74, 5.46, 46.54], [-3.54, 6.63, 44.47], [-6.08, 6.59, 44.32], [-3.54, 2.98, 42.26], [-2.7, 5.39, 42.35], [-3.52, 6.6, 40.27], [-6.06, 6.57, 40.27], [-3.52, 2.95, 38.22], [-2.67, 5.35, 38.22], [-3.52, 6.6, 36.17], [-6.06, 6.57, 36.17], [-3.52, 2.95, 34.12], [-2.67, 5.35, 34.12], [-3.52, 6.6, 32.07], [-6.06, 6.57, 32.07], [-3.43, 2.94, 29.95], [-2.65, 5.37, 30.07], [-3.28, 6.91, 28.18], [-5.8, 6.56, 28.25], [-4.12, 3.72, 26.19], [-2.47, 5.66, 26.15]], "largest_force_eV_per_A": 0.025}, "run_times": ["structure search with the learned potential PET-MAD and D3 (186 atoms): 745 s on 16 vCPUs (AMD EPYC).", "r²SCAN+rVV10 potentials and edges of a bulk crystal in our DFT code, 2 runs (2 to 12 atoms): 8 to 13 s each on 16 vCPUs (Intel Xeon).", "HSE06 band edges of a bulk crystal in our DFT code, 2 runs (2 to 12 atoms): 7 to 8 s each on 16 vCPUs (AMD EPYC, Intel Xeon).", "r²SCAN+rVV10 relaxation of a slab in our DFT code, 5 runs (66 to 186 atoms): 49 to 254 s each on 16 vCPUs (AMD EPYC, Intel Xeon).", "r²SCAN+rVV10 single point of a slab in our DFT code, 5 runs (66 to 186 atoms): 48 to 343 s each on 16 vCPUs (AMD EPYC, Intel Xeon)."]}